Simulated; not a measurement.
{"formula": "Sc4B3C4", "space_group": "Cmmm", "property": "orbital make-up of the electronic states", "method": {"name": "r²SCAN, with Löwdin's projections of the states", "program": "our DFT code", "known_error": "In our tests on 61 crystals, our DFT code and VASP agreed within 0.05 eV on a centre and 1 point on a share nine times in ten, but another choice of orbitals often changes a share by 10 to 60% of itself, and typically moves a centre by 0.1 eV, or by 0.3 for an early metal's d and 0.7 for a metal's p."}, "notes": ["Our DFT code projects the states on free atoms' orbitals, made orthogonal by Löwdin's method, and our own script averages over energy, so counts and shares are approximate.", "A shell's centre is the mean energy of the middle 80% of its filled states, over all its element's atoms, and its marks are the means around their 10% and 90% points. Its count includes its share of the bonds, so a formally empty shell has one too.", "Energies are from the Fermi level, and states are counted down to −17 eV. A shell may have gaps between its marks, so its centre is a mean and needn't be a level. Weight in a distant band can pull a mark far out, and the centre too.", "Densities of states are of both spins, and are converged to about 5%, except beside narrow peaks and in dips. Those at the Fermi level are averaged over about 0.1 eV, so beside a steep edge they take in its tail.", "The rest of the states lies in shells that aren't named, such as most elements' outer s, or in no orbital, as between the atoms. Most metals' empty p shells aren't projected on, so their neighbours' counts and shares take in part of that weight.", "The d shell of Sc is wide enough to take in part of the neighbours' states, so its weight in the filled states and at the Fermi level can be too high."], "structure": {"cell": {"a": 3.254, "b": 22.945, "c": 3.323}, "sites": [["Sc", "4i", 0, 0.1727, 0], ["Sc", "4j", 0, 0.4271, 0.5], ["B", "2a", 0, 0, 0], ["B", "4j", 0, 0.27, 0.5], ["C", "4i", 0, 0.0635, 0], ["C", "4j", 0, 0.335, 0.5]], "relaxed_in": "r²SCAN", "starting_structure": "a guess, made by putting other elements into another crystal's structure, and relaxing or resizing it with learned potentials"}, "values": {"filled_shells": {"Sc 3d": {"electrons_per_atom": 1.7, "centre_eV": -3.02, "lower_mark_eV": null, "upper_mark_eV": -0.7}, "B 2p": {"electrons_per_atom": 2.4, "centre_eV": null, "lower_mark_eV": null, "upper_mark_eV": -1.8}, "C 2p": {"electrons_per_atom": 3.4, "centre_eV": -3.2, "lower_mark_eV": -5.8, "upper_mark_eV": -1.2}}, "states_at_the_fermi_level_per_eV_per_atom": 0.25, "mean_states_per_eV_per_atom_in_ranges_from_the_fermi_level": {"−1.5 to 0 eV": 0.25, "−0.3 to 0 eV": 0.2, "0 to 0.3 eV": 0.21, "0 to 1.5 eV": 0.21}, "shares_at_the_fermi_level_percent": {"Sc 3d": 53, "C 2p": 23, "B 2p": 20, "the rest": 4}, "states_at_the_fermi_level_per_eV_per_atom_of_its_element": {"Sc 3d": 0.36, "B 2p": 0.18, "C 2p": 0.15}}, "ground_state": {"method": "r²SCAN", "program": "our DFT code", "energy_above_hull_meV_per_atom": 24, "magnetic_order": "none"}, "notes_on_the_results": {"notes": ["Part of B 2p lies far down, among the s bands, which pull its lower mark down to −11.7 eV, and can pull its centre too, which comes out at −5.23 eV, so neither is given as a value.", "Part of Sc 3d lies far down, among the s bands, which pull its lower mark down to −8.8 eV, so that isn't given as a value.", "Within 1.5 eV of the Fermi level the density of states, per eV and atom and averaged over about 0.1 eV, is highest (0.39) at −1.25 eV. Within 1.5 eV of the Fermi level it is lowest (0.16) at +0.45 eV.", "The remaining notes are on the crystal's structure and ground state.", "The crystal's relaxation began in space group P-1 with 11 atoms in the primitive cell, and ended within 0.03 Å of the higher symmetry of space group Cmmm."]}, "run_times": {"this_property": ["Our DFT code, r²SCAN single point with density of states (11 atoms, 363 k-points, 2,400-point k-mesh for the density of states): 40 s on 16 vCPUs (AMD EPYC)."]}}